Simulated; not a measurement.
{"formula": "K8BeZr6Cl20", "space_group": "Fm-3m", "property": "orbital make-up of the electronic states", "method": {"name": "r²SCAN+rVV10, with Löwdin's projections of the states", "program": "our DFT code", "known_error": "In our tests on 61 crystals, our DFT code and VASP agreed within 0.05 eV on a centre and 1 point on a share nine times in ten, but another choice of orbitals often changes a share by 10 to 60% of itself, and typically moves a centre by 0.1 eV, or by 0.3 for an early metal's d and 0.7 for a metal's p."}, "notes": ["Our DFT code projects the states on free atoms' orbitals, made orthogonal by Löwdin's method, and our own script averages over energy, so counts and shares are approximate.", "A shell's centre is the mean energy of the middle 80% of its filled states, over all its element's atoms, and its marks are the means around their 10% and 90% points. Its count includes its share of the bonds, so a formally empty shell has one too.", "Energies are from the valence-band top, and states are counted down to −17 eV. A shell may have gaps between its marks, so its centre is a mean and needn't be a level. Weight in a distant band can pull a mark far out, and the centre too.", "The shares of the highest filled and the lowest empty state are means over any states that are degenerate with them. Those within 0.3 eV can differ, since a flatter band nearby can outweigh that state.", "The rest of the states lies in shells that aren't named, such as most elements' outer s, or in no orbital, as between the atoms. Most metals' empty p shells aren't projected on, so their neighbours' counts and shares take in part of that weight.", "The remaining notes are on the crystal's structure and ground state.", "The gap of a halide in r²SCAN+rVV10 is typically 25 to 35% too narrow, by our tests."], "structure": {"cell": {"a": 15.4}, "sites": [["K", "32f", 0.3597, 0.3597, 0.3597], ["Be", "4a", 0, 0, 0], ["Zr", "24e", 0.1516, 0, 0], ["Cl", "8c", 0.25, 0.25, 0.25], ["Cl", "24e", 0.3241, 0, 0], ["Cl", "48h", 0, 0.1679, 0.1679]], "relaxed_in": "r²SCAN+rVV10", "starting_structure": "a guess, made by putting other elements into another crystal's structure, and relaxing or resizing it with learned potentials"}, "values": {"filled_shells": {"K 3p": {"electrons_per_atom": 6.0, "centre_eV": -14.11, "lower_mark_eV": -14.2, "upper_mark_eV": -13.9}, "Zr 4d": {"electrons_per_atom": 2.8, "centre_eV": -2.5, "lower_mark_eV": -6.9, "upper_mark_eV": -0.1}, "Cl 3p": {"electrons_per_atom": 5.5, "centre_eV": -4.4, "lower_mark_eV": -5.7, "upper_mark_eV": -3.1}}, "shares_within_0.3_eV_of_the_valence_band_top_percent": {"Zr 4d": 89, "Cl 3p": 8, "the rest": 3}, "shares_within_0.3_eV_of_the_conduction_band_bottom_percent": {"Zr 4d": 74, "Cl 3p": 18, "the rest": 8}, "shares_of_the_highest_filled_state_percent": {"Zr 4d": 88, "Cl 3p": 10, "the rest": 2}, "shares_of_the_lowest_empty_state_percent": {"Zr 4d": 74, "Cl 3p": 14, "the rest": 12}}, "ground_state": {"method": "r²SCAN+rVV10", "program": "our DFT code", "energy_above_hull_meV_per_atom": 0, "magnetic_order": "none"}, "notes_on_the_results": {"notes": ["The highest energy at which K 3p holds most of the states is −13.61 eV, and the next band begins 7.30 eV above that."]}, "run_times": {"this_property": ["Our DFT code, r²SCAN+rVV10 single point with density of states (35 atoms, 3×3×3 k-mesh, 7×7×7 k-mesh for the density of states): 83 s on 16 vCPUs (Intel Xeon)."]}}